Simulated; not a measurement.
{"series": "The (110) films of Mo (bcc), with Cl on the upper face", "what_changes": "the thickness", "about": "These values are gathered from the members' own records, and the series may have further members that aren't given here. A pair of members is compared in the methods that have both. The methods disagree on it if two put it in opposite orders, each by more than any stated margin, and it's otherwise too close to tell if one is within that margin. Signs are counted likewise. A percentage is null where the mean size is within the margin. Agreement between methods doesn't show that they're right.", "quantities": [{"quantity": "the ballistic conductance per area along [1-1-1], in 1/(fΩ m²)", "methods_and_checks": ["Plane-wave DFT in VASP, for perfect, free-standing cuts through the crystal, relaxed in r²SCAN, and scaled to each other method's lattice. The cover has one atom in every 2 repeats of the bare film, or 7.1 per nm². It's perfectly ordered, so it changes the bands but scatters nothing. Its atoms lie 3.2 Å apart, in rows that are 4.5 Å apart and run at 55° to [1-1-1] and 0° to [001]. Sizes are nominal. The ballistic conductance counts the open channels at 300 K, and isn't a resistivity. It hasn't been checked against measurements."], "members": [{"member": "0.67 nm, of Mo6Cl", "note": "Cl atoms this close in their rows probably repel one another, so they bind more weakly than in a sparser cover, and their overlap may be much of the change in conductance.", "r²SCAN": 1.12, "PBEsol": 1.17, "RPBE": 1.12}, {"member": "1.12 nm, of Mo10Cl", "note": "Cl atoms this close in their rows probably repel one another, so they bind more weakly than in a sparser cover, and their overlap may be much of the change in conductance.", "r²SCAN": 0.975, "PBEsol": 1.04, "RPBE": 0.986}], "agreement": {"margin": 0.04, "all methods": {"on_each_member's_sign": {"agree": 2, "disagree": 0}, "on_each_pair's_order": {"agree": 1, "disagree": 0}}, "PBEsol against r²SCAN": {"on_each_member's_sign": {"agree": 2, "disagree": 0}, "on_each_pair's_order": {"agree": 1, "disagree": 0}, "mean_difference": 0.0575, "mean_absolute_difference_as_percent_of_the_mean_size": 5.5, "mean_absolute_difference_in_changes_between_members_as_percent_of_their_mean_size": 10.3}, "RPBE against r²SCAN": {"on_each_member's_sign": {"agree": 2, "disagree": 0}, "on_each_pair's_order": {"agree": 1, "disagree": 0}, "mean_difference": 0.0055, "mean_absolute_difference_as_percent_of_the_mean_size": 0.5, "mean_absolute_difference_in_changes_between_members_as_percent_of_their_mean_size": 7.6}}}, {"quantity": "the ballistic conductance per area along [001], in 1/(fΩ m²)", "methods_and_checks": ["Plane-wave DFT in VASP, for perfect, free-standing cuts through the crystal, relaxed in r²SCAN, and scaled to each other method's lattice. The cover has one atom in every 2 repeats of the bare film, or 7.1 per nm². It's perfectly ordered, so it changes the bands but scatters nothing. Its atoms lie 3.2 Å apart, in rows that are 4.5 Å apart and run at 55° to [1-1-1] and 0° to [001]. Sizes are nominal. The ballistic conductance counts the open channels at 300 K, and isn't a resistivity. It hasn't been checked against measurements."], "members": [{"member": "0.67 nm, of Mo6Cl", "note": "Cl atoms this close in their rows probably repel one another, so they bind more weakly than in a sparser cover, and their overlap may be much of the change in conductance.", "r²SCAN": 1.05, "PBEsol": 1.1, "RPBE": 1.04}, {"member": "1.12 nm, of Mo10Cl", "note": "Cl atoms this close in their rows probably repel one another, so they bind more weakly than in a sparser cover, and their overlap may be much of the change in conductance.", "r²SCAN": 0.879, "PBEsol": 0.946, "RPBE": 0.897}], "agreement": {"margin": 0.04, "all methods": {"on_each_member's_sign": {"agree": 2, "disagree": 0}, "on_each_pair's_order": {"agree": 1, "disagree": 0}}, "PBEsol against r²SCAN": {"on_each_member's_sign": {"agree": 2, "disagree": 0}, "on_each_pair's_order": {"agree": 1, "disagree": 0}, "mean_difference": 0.0585, "mean_absolute_difference_as_percent_of_the_mean_size": 6.1, "mean_absolute_difference_in_changes_between_members_as_percent_of_their_mean_size": 9.9}, "RPBE against r²SCAN": {"on_each_member's_sign": {"agree": 2, "disagree": 0}, "on_each_pair's_order": {"agree": 1, "disagree": 0}, "mean_difference": 0.004, "mean_absolute_difference_as_percent_of_the_mean_size": 1.5, "mean_absolute_difference_in_changes_between_members_as_percent_of_their_mean_size": 16.4}}}, {"quantity": "the adsorption energy over half a molecule, in eV", "methods_and_checks": ["Plane-wave DFT in VASP, for perfect, free-standing cuts through the crystal, relaxed in r²SCAN, and scaled to each other method's lattice. The cover has one atom in every 2 repeats of the bare film, or 7.1 per nm². It's perfectly ordered, so it changes the bands but scatters nothing. Its atoms lie 3.2 Å apart, in rows that are 4.5 Å apart and run at 55° to [1-1-1] and 0° to [001]. Sizes are nominal. The ballistic conductance counts the open channels at 300 K, and isn't a resistivity. It hasn't been checked against measurements."], "members": [{"member": "0.67 nm, of Mo6Cl", "note": "Cl atoms this close in their rows probably repel one another, so they bind more weakly than in a sparser cover, and their overlap may be much of the change in conductance.", "r²SCAN": -2.87, "PBEsol": -2.8, "RPBE": -2.32}, {"member": "1.12 nm, of Mo10Cl", "note": "Cl atoms this close in their rows probably repel one another, so they bind more weakly than in a sparser cover, and their overlap may be much of the change in conductance.", "r²SCAN": -2.86, "PBEsol": -2.78, "RPBE": -2.31}], "agreement": {"margin": 0.03, "all methods": {"on_each_member's_sign": {"agree": 2, "disagree": 0}, "on_each_pair's_order": {"agree": 0, "disagree": 0, "too_close_to_tell": 1}}, "PBEsol against r²SCAN": {"on_each_member's_sign": {"agree": 2, "disagree": 0}, "on_each_pair's_order": {"agree": 0, "disagree": 0, "too_close_to_tell": 1}, "mean_difference": 0.075, "mean_absolute_difference_as_percent_of_the_mean_size": 2.6, "mean_absolute_difference_in_changes_between_members_as_percent_of_their_mean_size": null}, "RPBE against r²SCAN": {"on_each_member's_sign": {"agree": 2, "disagree": 0}, "on_each_pair's_order": {"agree": 0, "disagree": 0, "too_close_to_tell": 1}, "mean_difference": 0.55, "mean_absolute_difference_as_percent_of_the_mean_size": 19.2, "mean_absolute_difference_in_changes_between_members_as_percent_of_their_mean_size": null}}}]}